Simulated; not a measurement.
{"material": "P6₃/mmc BaNiO₃(10-10) on P-3m1 SrMg₂Sb₂(0001)", "family": "junctions of semiconductors and insulators", "design": {"substrate": "SrMg2Sb2", "film": "BaNiO3", "fit": 1}, "method": "One abrupt interface between two stoichiometric slabs in vacuum, at 0 K, with the film strained to the substrate. Indices are on the axes of each space group's standard setting. Each crystal was relaxed beforehand in r²SCAN+rVV10 in VASP. The learned potential PET-MAD ranked its faces and endings, and with D3 chose the arrangement, and but for magnetic metals and some other magnets set the film's thinning and inner displacements and each slab's far face, which DFT holds as they are. r²SCAN+rVV10 in our DFT code (PAW, 480 eV, dipole correction) relaxed up to 6 Å on each side of the interface, and the same atoms of each slab alone, for up to three pairs of endings. The values are those of the pair with the highest work of separation less the cost of its two cuts, which is the potential's less what the bare slabs gain in DFT. Band edges are those of the unstrained bulk crystals in HSE06, plus any spin–orbit shift from r²SCAN in VASP, lined up by the atoms' potentials in each slab's middle, and followed to the interface along any field there.", "check_against_measurements": {"summary": "The valence offsets were compared with published measurements on 103 pairs, whatever face was measured, and the conduction offsets on 40, many of them derived from measured gaps. They were 0.91 and 0.93 eV off (root mean square). Half of the valence offsets were within 0.38 eV, but 19 missed by over 1 eV, and the worst by 3.9 eV. Sorted afterwards, those with a face that is said to be made neutral by a partly filled plane, or with a warning of a field, did no better than predicting no change, and those with a gap of over 6 eV were about 1.2 eV off. The work and the dipole are unchecked. About a fifth of the library was added after this comparison: most of its magnets, ordered alloys and semimetals, every crystal of over 24 atoms, and those with Pr, Nd or a noble gas.", "properties": {"valence offset": {"bar": "missed, with a mean error in a change of 0.92 eV, against a bar of 0.35 and 1.76 for predicting no change", "least_change_taken_as_resolved": "0.95 eV"}, "conduction offset": {"bar": "missed, with a mean error in a change of 0.70 eV, against a bar of 0.35 and 1.42 for predicting no change", "least_change_taken_as_resolved": "0.95 eV"}}}, "warnings": ["Nothing tests how far the two crystals would react in time, or whether this interface could be grown. Other faces, endings or oxygen contents can give very different values."], "caution": "Some of these results are doubtful; see the notes after them.", "substrate": {"formula": "SrMg2Sb2", "space_group": "P-3m1", "lattice_lengths_A": [4.714, 4.714, 7.824], "face": "(0001)", "cells_in_the_ending": 1, "outer_planes_before_relaxing": "Mg, Sb at 0.9 Å, Sr at 2.9 Å", "on_the_relaxed_bare_face": "each element's outermost atom lies at a depth of 0.0 Å for Mg, 0.6 Å for Sb and 2.7 Å for Sr", "hse06_gap_eV": 1.29, "r2scan_rvv10_gap_without_spin_orbit_coupling_eV": 1.3, "spin_orbit_coupling_included": true, "bare_ionisation_energy_eV": 4.08, "bare_electron_affinity_eV": 2.78}, "film": {"formula": "BaNiO3", "space_group": "P6_3/mmc", "lattice_lengths_A": [5.616, 5.616, 4.764], "face": "(10-10)", "cells_in_the_ending": 1, "outer_planes_before_relaxing": "BaO, O₂ at 0.9 Å, Ni₂ at 1.6 Å, O₂ at 2.3 Å", "on_the_relaxed_bare_face": "each element's outermost atom lies at a depth of 0.0 Å for Ba, 0.0 Å for O and 1.4 Å for Ni", "note": "The lattice lengths are the unstrained crystal's, and the bare levels the strained film's.", "hse06_gap_eV": 3.2, "r2scan_rvv10_gap_without_spin_orbit_coupling_eV": 1.62, "spin_orbit_coupling_included": true, "bare_ionisation_energy_eV": 5.12, "bare_electron_affinity_eV": 1.92}, "fit": "3 cells of BaNiO₃(10-10) on 4 of SrMg₂Sb₂(0001), with [0001] along [11-20], in 77.0 Å² and 210 atoms; the film is strained by −1.1% and −3.1% in the plane and +1.5% along its normal", "values": {"valence_offset_eV": -2.63, "conduction_offset_eV": -0.72, "work_of_separation_J_per_m2": 1.02, "shortest_distance_across_A": 2.02, "interface_dipole_eV": -1.59, "alignment": "staggered (type II), with the lower conduction edge in BaNiO₃ and the higher valence edge in SrMg₂Sb₂"}, "standard_errors": {}, "definitions": {"valence_offset_eV": "The film's valence edge less the substrate's.", "conduction_offset_eV": "The film's conduction edge less the substrate's.", "work_of_separation_J_per_m2": "The energy to part the interface into two relaxed slabs, with the film still strained.", "shortest_distance_across_A": "The shortest distance between an atom of the substrate and one of the film.", "interface_dipole_eV": "How far joining raises the film's levels against the substrate's, from where a common vacuum level puts them."}, "search": ["the learned potential PET-MAD, with D3's dispersion, relaxed 32 placings, and has a work of separation of 1.31 J/m² for this one", "SrMg₂Sb₂ ends, before relaxing and in one cell of its face, in Mg, Sb at 0.9 Å, Sr at 2.9 Å", "BaNiO₃ ends, before relaxing and in one cell of its face, in BaO, O₂ at 0.9 Å, Ni₂ at 1.6 Å, O₂ at 2.3 Å"], "other_endings": [], "bonding": "shortest distance across 2.02 Å (O–Mg, the film's atom first); contacts within 1.17 times their covalent radii and 0.7 Å of both atoms' shortest: O–Mg 11.7 per nm² at 2.02–2.13 Å, Ni–Mg 3.9 per nm² at 2.52–2.63 Å, Ba–Sb 5.2 per nm² at 3.45–3.91 Å, Ba–Mg 1.3 per nm² at 3.73 Å", "structure": {"cell_A": [[4.714, 0.0, 0.0], [0.0, 16.328, 0.0], [0.0, 0.0, 60.48]], "symbols": "Mg Sb Sr Sb Mg Mg Sb Sr Sb Mg Mg Sb Sr Sb Mg Mg Sb Sr Sb Mg Mg Sb Sr Sb Mg Mg Sb Sr Sb Mg Mg Sb Sr Sb Mg Mg Sb Sr Sb Mg Mg Sb Sr Sb Mg Mg Sb Sr Sb Mg Mg Sb Sr Sb Mg Mg Sb Sr Sb Mg Ba O O O Ni Ni O O O Ba Ba O O O Ni Ni O O O Ba Ba O O O Ni Ni O O O Ba Ba O O O Ni Ni O O O Ba Ba O O O Ni Ni O O O Ba Ba O O O Ni Ni O O O Ba Ba O O O Ni Ni O O O Ba Ba O O O Ni Ni O O O Ba Ba O O O Ni Ni O O O Ba Ba O O O Ni Ni O O O Ba Ba O O O Ni Ni O O O Ba Ba O O O Ni Ni O O O Ba Ba O O O Ni Ni O O O Ba Ba O O O Ni Ni O O O Ba Ba O O O Ni Ni O O O Ba", "substrate_atoms": 60, "positions_from_the_learned_potential_A": [[2.35, 1.36, 7.22], [4.71, 2.72, 7.77], [0.0, 0.0, 9.88], [2.36, 1.36, 11.87], [-0.0, 2.72, 12.77], [2.36, 1.36, 14.77], [-0.0, 2.72, 15.67], [0.0, 0.0, 17.68], [2.36, 1.36, 19.7], [-0.0, 2.72, 20.59], [2.36, 1.36, 22.6], [-0.0, 2.72, 23.49], [4.66, 16.09, 25.53], [2.2, 1.24, 27.34], [4.58, 2.71, 27.35], [4.71, 5.45, 7.22], [2.35, 6.81, 7.77], [2.36, 4.08, 9.88], [-0.0, 5.44, 11.87], [2.36, 6.8, 12.77], [-0.0, 5.44, 14.77], [2.36, 6.8, 15.67], [2.36, 4.08, 17.68], [-0.0, 5.44, 19.7], [2.36, 6.8, 20.59], [-0.0, 5.44, 22.6], [2.36, 6.8, 23.49], [2.28, 4.2, 25.4], [4.64, 5.46, 27.4], [0.94, 4.51, 29.71], [2.35, 9.53, 7.22], [4.71, 10.89, 7.77], [0.0, 8.17, 9.88], [2.36, 9.52, 11.87], [-0.0, 10.89, 12.77], [2.36, 9.52, 14.77], [-0.0, 10.89, 15.67], [-0.0, 8.16, 17.68], [2.36, 9.52, 19.7], [-0.0, 10.89, 20.59], [2.36, 9.52, 22.6], [-0.0, 10.89, 23.49], [0.11, 8.24, 25.69], [2.55, 9.61, 27.62], [0.36, 9.95, 29.47], [4.71, 13.61, 7.22], [2.35, 14.97, 7.77], [2.36, 12.25, 9.88], [-0.0, 13.61, 11.87], [2.36, 14.97, 12.77], [-0.0, 13.61, 14.77], [2.36, 14.97, 15.67], [2.36, 12.25, 17.68], [-0.0, 13.61, 19.7], [2.36, 14.97, 20.59], [-0.0, 13.61, 22.6], [2.36, 14.97, 23.49], [2.48, 12.24, 25.61], [0.19, 13.5, 27.57], [0.94, 15.36, 29.56], [0.61, 1.75, 53.26], [0.61, 15.35, 53.23], [2.97, 0.29, 52.51], [2.97, 3.2, 52.51], [4.14, 15.35, 51.81], [1.79, 15.35, 51.81], [0.61, 3.21, 51.07], [0.61, 0.28, 51.07], [2.97, 15.35, 50.34], [2.96, 1.74, 50.09], [0.61, 15.35, 48.48], [0.61, 1.74, 48.27], [2.96, 2.98, 47.56], [2.96, 0.51, 47.56], [4.14, 1.74, 46.83], [1.78, 1.74, 46.83], [0.61, 0.51, 46.1], [0.61, 2.98, 46.09], [2.96, 1.74, 45.38], [2.96, 4.47, 45.18], [0.61, 1.74, 43.54], [0.61, 15.35, 43.34], [2.96, 0.26, 42.63], [2.96, 3.23, 42.63], [4.14, 15.35, 41.89], [1.78, 15.35, 41.89], [0.61, 3.23, 41.16], [0.61, 0.26, 41.16], [2.96, 15.35, 40.45], [2.96, 1.74, 40.25], [0.61, 15.35, 38.61], [0.61, 1.74, 38.4], [2.96, 2.98, 37.69], [2.96, 0.51, 37.69], [4.14, 1.74, 36.96], [1.78, 1.74, 36.96], [0.61, 0.51, 36.23], [0.61, 2.98, 36.22], [2.96, 1.74, 35.51], [2.95, 4.48, 35.38], [0.57, 1.74, 33.79], [0.48, 15.34, 33.43], [2.87, 0.24, 32.78], [2.87, 3.26, 32.81], [4.03, 4.49, 32.04], [1.69, 4.49, 32.1], [0.51, 3.24, 31.22], [0.52, 0.25, 31.16], [2.79, 4.48, 30.53], [2.98, 1.74, 30.65], [0.61, 12.63, 53.26], [0.61, 9.91, 53.23], [2.97, 11.18, 52.51], [2.97, 14.08, 52.51], [4.14, 9.91, 51.81], [1.79, 9.91, 51.81], [0.61, 14.1, 51.07], [0.61, 11.16, 51.07], [2.97, 9.91, 50.34], [2.96, 12.63, 50.09], [0.61, 9.91, 48.48], [0.61, 12.63, 48.27], [2.96, 13.86, 47.56], [2.96, 11.4, 47.56], [4.14, 12.63, 46.83], [1.78, 12.63, 46.83], [0.61, 11.39, 46.1], [0.61, 13.86, 46.09], [2.96, 12.63, 45.38], [2.96, 15.35, 45.18], [0.61, 12.63, 43.54], [0.61, 9.91, 43.34], [2.96, 11.14, 42.63], [2.96, 14.12, 42.63], [4.14, 9.91, 41.89], [1.78, 9.91, 41.89], [0.61, 14.11, 41.16], [0.61, 11.14, 41.16], [2.96, 9.91, 40.45], [2.96, 12.63, 40.25], [0.61, 9.91, 38.61], [0.61, 12.63, 38.4], [2.96, 13.86, 37.69], [2.96, 11.4, 37.69], [4.14, 12.63, 36.96], [1.78, 12.63, 36.96], [0.61, 11.39, 36.23], [0.61, 13.86, 36.22], [2.96, 12.63, 35.51], [2.96, 15.34, 35.36], [0.61, 12.61, 33.71], [0.79, 9.9, 33.38], [3.1, 11.15, 32.67], [2.87, 14.08, 32.72], [4.04, 15.33, 31.99], [1.69, 15.34, 32.03], [0.52, 14.12, 31.19], [0.74, 11.15, 31.1], [2.8, 15.35, 30.49], [2.92, 12.63, 30.38], [0.61, 7.19, 53.26], [0.61, 4.47, 53.23], [2.97, 5.73, 52.51], [2.97, 8.64, 52.51], [4.14, 4.47, 51.81], [1.79, 4.47, 51.81], [0.61, 8.65, 51.07], [0.61, 5.72, 51.07], [2.97, 4.47, 50.34], [2.96, 7.19, 50.09], [0.61, 4.46, 48.48], [0.61, 7.19, 48.27], [2.96, 8.42, 47.56], [2.96, 5.95, 47.56], [4.14, 7.19, 46.83], [1.78, 7.19, 46.83], [0.61, 5.95, 46.1], [0.61, 8.42, 46.09], [2.96, 7.19, 45.38], [2.96, 9.91, 45.18], [0.61, 7.19, 43.54], [0.61, 4.47, 43.34], [2.96, 5.7, 42.63], [2.96, 8.67, 42.63], [4.14, 4.47, 41.89], [1.78, 4.47, 41.89], [0.61, 8.67, 41.16], [0.61, 5.7, 41.16], [2.96, 4.46, 40.45], [2.96, 7.19, 40.25], [0.61, 4.46, 38.61], [0.61, 7.19, 38.4], [2.96, 8.42, 37.69], [2.96, 5.95, 37.69], [4.14, 7.19, 36.96], [1.78, 7.19, 36.96], [0.61, 5.95, 36.23], [0.61, 8.42, 36.22], [2.96, 7.19, 35.51], [2.96, 9.91, 35.34], [0.6, 7.22, 33.73], [0.47, 4.48, 33.48], [2.87, 5.74, 32.76], [3.1, 8.65, 32.65], [4.28, 9.91, 31.96], [1.94, 9.91, 31.92], [0.73, 8.67, 31.08], [0.52, 5.74, 31.26], [3.19, 9.91, 30.42], [2.98, 7.2, 30.37]], "relaxed_positions_A": [[2.35, 1.36, 7.22], [4.71, 2.72, 7.77], [0.0, 0.0, 9.88], [2.36, 1.36, 11.87], [0.0, 2.72, 12.77], [2.36, 1.36, 14.77], [0.0, 2.72, 15.67], [0.0, 0.0, 17.68], [2.36, 1.36, 19.7], [0.0, 2.72, 20.59], [2.36, 1.36, 22.6], [0.0, 2.72, 23.49], [4.65, 16.06, 25.51], [2.13, 1.18, 27.43], [4.52, 2.67, 27.37], [4.71, 5.45, 7.22], [2.35, 6.81, 7.77], [2.36, 4.08, 9.88], [0.0, 5.44, 11.87], [2.36, 6.8, 12.77], [0.0, 5.44, 14.77], [2.36, 6.8, 15.67], [2.36, 4.08, 17.68], [0.0, 5.44, 19.7], [2.36, 6.8, 20.59], [0.0, 5.44, 22.6], [2.36, 6.8, 23.49], [2.25, 4.21, 25.4], [4.56, 5.43, 27.46], [1.01, 4.53, 29.74], [2.35, 9.53, 7.22], [4.71, 10.89, 7.77], [0.0, 8.17, 9.88], [2.36, 9.52, 11.87], [0.0, 10.89, 12.77], [2.36, 9.52, 14.77], [0.0, 10.89, 15.67], [0.0, 8.16, 17.68], [2.36, 9.52, 19.7], [0.0, 10.89, 20.59], [2.36, 9.52, 22.6], [0.0, 10.89, 23.49], [0.07, 8.23, 25.66], [2.5, 9.69, 27.66], [0.33, 10.0, 29.51], [4.71, 13.61, 7.22], [2.35, 14.97, 7.77], [2.36, 12.25, 9.88], [0.0, 13.61, 11.87], [2.36, 14.97, 12.77], [0.0, 13.61, 14.77], [2.36, 14.97, 15.67], [2.36, 12.25, 17.68], [0.0, 13.61, 19.7], [2.36, 14.97, 20.59], [0.0, 13.61, 22.6], [2.36, 14.97, 23.49], [2.49, 12.24, 25.54], [0.25, 13.38, 27.66], [0.99, 15.42, 29.58], [0.63, 1.79, 53.29], [0.63, 15.39, 53.26], [2.99, 0.33, 52.54], [2.99, 3.24, 52.54], [4.16, 15.39, 51.84], [1.82, 15.39, 51.84], [0.64, 3.25, 51.11], [0.64, 0.32, 51.11], [2.99, 15.39, 50.38], [2.99, 1.78, 50.12], [0.63, 15.39, 48.51], [0.63, 1.78, 48.31], [2.99, 3.02, 47.59], [2.99, 0.55, 47.6], [4.17, 1.78, 46.86], [1.81, 1.78, 46.86], [0.63, 0.55, 46.13], [0.63, 3.02, 46.13], [2.99, 1.78, 45.42], [2.99, 4.5, 45.21], [0.63, 1.78, 43.57], [0.63, 15.39, 43.37], [2.99, 0.3, 42.66], [2.99, 3.27, 42.66], [4.17, 15.39, 41.93], [1.81, 15.39, 41.93], [0.63, 3.27, 41.2], [0.63, 0.3, 41.19], [2.99, 15.39, 40.48], [2.99, 1.78, 40.28], [0.63, 15.39, 38.64], [0.63, 1.78, 38.44], [2.99, 3.02, 37.72], [2.99, 0.55, 37.73], [4.17, 1.78, 36.99], [1.81, 1.78, 36.99], [0.63, 0.55, 36.26], [0.63, 3.02, 36.26], [2.99, 1.78, 35.55], [3.0, 4.52, 35.36], [0.63, 1.79, 33.77], [0.55, 15.39, 33.51], [2.92, 0.27, 32.82], [2.96, 3.29, 32.87], [4.12, 4.53, 32.1], [1.77, 4.53, 32.14], [0.6, 3.26, 31.28], [0.57, 0.31, 31.22], [2.85, 4.52, 30.57], [3.08, 1.79, 30.69], [0.63, 12.67, 53.29], [0.63, 9.95, 53.26], [2.99, 11.22, 52.54], [2.99, 14.12, 52.54], [4.16, 9.95, 51.84], [1.82, 9.95, 51.84], [0.64, 14.13, 51.11], [0.64, 11.2, 51.11], [2.99, 9.95, 50.38], [2.99, 12.67, 50.12], [0.63, 9.95, 48.51], [0.63, 12.67, 48.31], [2.99, 13.9, 47.59], [2.99, 11.43, 47.6], [4.17, 12.67, 46.86], [1.81, 12.67, 46.86], [0.63, 11.43, 46.13], [0.63, 13.9, 46.13], [2.99, 12.67, 45.42], [2.99, 15.39, 45.21], [0.63, 12.67, 43.57], [0.63, 9.95, 43.37], [2.99, 11.18, 42.66], [2.99, 14.16, 42.66], [4.17, 9.95, 41.93], [1.81, 9.95, 41.93], [0.63, 14.15, 41.2], [0.63, 11.18, 41.19], [2.99, 9.95, 40.48], [2.99, 12.67, 40.28], [0.63, 9.95, 38.64], [0.63, 12.67, 38.44], [2.99, 13.9, 37.72], [2.99, 11.43, 37.73], [4.17, 12.67, 36.99], [1.81, 12.67, 36.99], [0.63, 11.43, 36.26], [0.63, 13.9, 36.26], [2.99, 12.67, 35.55], [2.99, 15.38, 35.35], [0.62, 12.66, 33.71], [0.8, 9.94, 33.47], [3.11, 11.18, 32.74], [2.9, 14.1, 32.79], [4.08, 15.37, 32.05], [1.73, 15.38, 32.08], [0.56, 14.18, 31.25], [0.74, 11.18, 31.18], [2.83, 15.38, 30.54], [2.91, 12.68, 30.44], [0.63, 7.23, 53.29], [0.63, 4.51, 53.26], [2.99, 5.77, 52.54], [2.99, 8.68, 52.54], [4.16, 4.51, 51.84], [1.82, 4.51, 51.84], [0.64, 8.69, 51.11], [0.64, 5.76, 51.11], [2.99, 4.51, 50.38], [2.99, 7.23, 50.12], [0.63, 4.5, 48.51], [0.63, 7.23, 48.31], [2.99, 8.46, 47.59], [2.99, 5.99, 47.6], [4.17, 7.23, 46.86], [1.81, 7.23, 46.86], [0.63, 5.99, 46.13], [0.63, 8.46, 46.13], [2.99, 7.23, 45.42], [2.99, 9.95, 45.21], [0.63, 7.23, 43.57], [0.63, 4.51, 43.37], [2.99, 5.74, 42.66], [2.99, 8.71, 42.66], [4.17, 4.5, 41.93], [1.81, 4.5, 41.93], [0.63, 8.71, 41.2], [0.63, 5.74, 41.19], [2.99, 4.5, 40.48], [2.99, 7.23, 40.28], [0.63, 4.5, 38.64], [0.63, 7.23, 38.44], [2.99, 8.46, 37.72], [2.99, 5.99, 37.73], [4.17, 7.23, 36.99], [1.81, 7.23, 36.99], [0.63, 5.99, 36.26], [0.63, 8.46, 36.26], [2.99, 7.23, 35.55], [2.99, 9.95, 35.33], [0.65, 7.24, 33.72], [0.59, 4.52, 33.57], [2.95, 5.8, 32.82], [3.11, 8.71, 32.72], [4.29, 9.95, 32.03], [1.94, 9.95, 31.99], [0.74, 8.72, 31.16], [0.6, 5.76, 31.3], [3.19, 9.95, 30.49], [3.02, 7.22, 30.43]], "largest_force_eV_per_A": 0.033}, "notes_on_the_results": {"warnings": ["The joined cell has next to no gap in r²SCAN, so the offsets depend on how the states there are filled.", "The joined cell has rearranged, moving an atom of Mg in SrMg₂Sb₂ by 3.0 Å, and another search could end elsewhere.", "The crystals have begun to react or mix, and the values include that. These atoms have lost at least half of their shortest bonds to their own crystal, and are bonded to the other: 1 Mg of SrMg₂Sb₂ (from Sb to O) and 1 Sb of SrMg₂Sb₂ (from Mg to Ba)."]}, "run_times": ["structure search with the learned potential PET-MAD and D3 (210 atoms): 396 s on 16 vCPUs (AMD EPYC).", "r²SCAN+rVV10 potentials and edges of a bulk crystal in our DFT code, 2 runs (5 to 10 atoms): 5 to 6 s each on 16 vCPUs (AMD EPYC).", "HSE06 band edges of a bulk crystal in our DFT code, 2 runs (5 to 10 atoms): 9 to 12 s each on 16 vCPUs (AMD EPYC).", "r²SCAN+rVV10 relaxation of a slab in our DFT code, 3 runs (60 to 210 atoms): 58 to 2,160 s each on 16 vCPUs (AMD EPYC, Intel Xeon).", "r²SCAN+rVV10 single point of a slab in our DFT code, 3 runs (60 to 210 atoms): 86 to 807 s each on 16 vCPUs (AMD EPYC)."]}